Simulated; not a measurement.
{"series": "On surfaces of HfO₂ that end in a halide, a metal atom takes 1 py", "what_changes": "the face or the site", "about": "These values are gathered from the members' own records, and the series may have further members that aren't given here. A pair of members is compared in the methods that have both. The methods disagree on it if two put it in opposite orders, each by more than any stated margin, and it's otherwise too close to tell if one is within that margin. Signs are counted likewise. A percentage is null where the mean size is within the margin. Agreement between methods doesn't show that they're right.", "quantities": [{"quantity": "the energy to take up the last ligand, in eV", "methods_and_checks": ["A model of a step in thermal atomic layer etching. Materials and reagents are varied systematically, so this pair needn't be a known or workable etch. Each value is the energy of its equation's right side less the left, so a large positive one is a very unfavourable step. What isn't in square brackets is a gas. Each gas is the one written molecule, though some would condense or form dimers, as those of Al and Ga do strongly. Plane-wave PAW DFT, with no zero-point terms. Learned potentials proposed the structures, r²SCAN+rVV10 converged them, and any other method is a single point on those. RPBE has no dispersion term, so can put a state that dispersion binds, as it does a large adsorbed molecule, far too high. This sort of step hasn't been checked against measurements on surfaces. With two or more ligands on the atom, one search alone can miss a far lower form. "], "members": [{"member": "amorphous HfO₂ with 6.7 F per nm²", "note": "[surface] + pyridine → [Hf with 1 py]. It starts from a rebuilt surface, 0.21 eV below the prepared one in r²SCAN+rVV10, in which the Hf atom has 5 F and 1 O as neighbours. An O and an F beside that atom have traded sites. With 1 py, 1 of the surface's own O has changed site. That state's energy includes this, on which the methods can differ much. py is pyridine. By a learned potential, the surface with 1 py on its Hf atom is metastable by about 0.3 eV. The whole face can rebuild to a lower form. Its own record lists a doubt.", "r²SCAN+rVV10": -1.15, "HSE06-D3(BJ)": -1.0, "rev-vdW-DF2": -0.85, "RPBE": 0.35, "ωB97M-V": -1.22}, {"member": "chlorinated monoclinic HfO₂(-111), with 9.2 Cl per nm²", "note": "[surface] + pyridine → [Hf with 1 py]. It starts from a rebuilt surface, 0.76 eV below the prepared one in r²SCAN+rVV10, in which the Hf atom has already come out onto the surface, 3.2 Å from its site, and has 5 Cl and 1 O as neighbours. Some O and Cl have also changed sites. With 1 py, 1 of the surface's own O has changed site. That state's energy includes this, on which the methods can differ much. With 1 py, the Hf atom has moved 4.0 Å from its place in the rebuilt surface, and is already partly removed. py is pyridine. Its own record lists a doubt.", "r²SCAN+rVV10": -0.93, "HSE06-D3(BJ)": -0.9, "rev-vdW-DF2": -0.89, "RPBE": -0.47, "ωB97M-V": -0.89}, {"member": "fluorinated monoclinic HfO₂(-111), with 18.3 F per nm²", "note": "[surface] + pyridine → [Hf with 1 py]. It starts from a rebuilt surface, 1.19 eV below the prepared one in r²SCAN+rVV10, in which the Hf atom has already come out onto the surface, 6.3 Å from its site, and has 6 F as neighbours. An O and an F have also traded sites 8 Å from that atom, which gives 0.2 eV of that gain. With 1 py, 1 of the surface's own O has changed site. That state's energy includes this, on which the methods can differ much. With 1 py, the Hf atom has moved 6.7 Å from its place in the rebuilt surface. py is pyridine. The whole face can rebuild to a lower form. Its own record lists a doubt.", "r²SCAN+rVV10": -2.1, "HSE06-D3(BJ)": -2.01, "rev-vdW-DF2": -1.72, "RPBE": -0.13, "ωB97M-V": -2.17}], "agreement": {"margin": 0.03, "all methods but RPBE": {"on_each_member's_sign": {"agree": 3, "disagree": 0}, "on_each_pair's_order": {"agree": 2, "disagree": 1}}, "all methods": {"on_each_member's_sign": {"agree": 2, "disagree": 1}, "on_each_pair's_order": {"agree": 1, "disagree": 2}}, "HSE06-D3(BJ) against r²SCAN+rVV10": {"on_each_member's_sign": {"agree": 3, "disagree": 0}, "on_each_pair's_order": {"agree": 3, "disagree": 0}, "mean_difference": 0.09, "mean_absolute_difference_as_percent_of_the_mean_size": 6.5, "mean_absolute_difference_in_changes_between_members_as_percent_of_their_mean_size": 10.3}, "rev-vdW-DF2 against r²SCAN+rVV10": {"on_each_member's_sign": {"agree": 3, "disagree": 0}, "on_each_pair's_order": {"agree": 2, "disagree": 1}, "mean_difference": 0.24, "mean_absolute_difference_as_percent_of_the_mean_size": 17.2, "mean_absolute_difference_in_changes_between_members_as_percent_of_their_mean_size": 29.1}, "ωB97M-V against r²SCAN+rVV10": {"on_each_member's_sign": {"agree": 3, "disagree": 0}, "on_each_pair's_order": {"agree": 3, "disagree": 0}, "mean_difference": -0.0333, "mean_absolute_difference_as_percent_of_the_mean_size": 4.3, "mean_absolute_difference_in_changes_between_members_as_percent_of_their_mean_size": 9.4}, "RPBE against r²SCAN+rVV10": {"on_each_member's_sign": {"agree": 2, "disagree": 1}, "on_each_pair's_order": {"agree": 1, "disagree": 2}, "mean_difference": 1.31, "mean_absolute_difference_as_percent_of_the_mean_size": 94.0, "mean_absolute_difference_in_changes_between_members_as_percent_of_their_mean_size": 129.1}}}, {"quantity": "the energy for the atom to leave with its ligands, in eV", "methods_and_checks": ["A model of a step in thermal atomic layer etching. Materials and reagents are varied systematically, so this pair needn't be a known or workable etch. Each value is the energy of its equation's right side less the left, so a large positive one is a very unfavourable step. What isn't in square brackets is a gas. Each gas is the one written molecule, though some would condense or form dimers, as those of Al and Ga do strongly. Plane-wave PAW DFT, with no zero-point terms. Learned potentials proposed the structures, r²SCAN+rVV10 converged them, and any other method is a single point on those. RPBE has no dispersion term, so can put a state that dispersion binds, as it does a large adsorbed molecule, far too high. This sort of step hasn't been checked against measurements on surfaces. With two or more ligands on the atom, one search alone can miss a far lower form. "], "members": [{"member": "amorphous HfO₂ with 6.7 F per nm²", "note": "[Hf with 1 py] → [vacancy] + HfF₄(py). It starts from a rebuilt surface, 0.21 eV below the prepared one in r²SCAN+rVV10, in which the Hf atom has 5 F and 1 O as neighbours. An O and an F beside that atom have traded sites. With 1 py, 1 of the surface's own O has changed site. That state's energy includes this, on which the methods can differ much. Around the vacancy, 1 of the surface's own O has changed site. That state's energy includes this, on which the methods can differ much. By a learned potential, the surface with 1 py on its Hf atom is metastable by about 0.3 eV. The whole face can rebuild to a lower form. Its own record lists a doubt.", "r²SCAN+rVV10": 4.47, "HSE06-D3(BJ)": 4.14, "rev-vdW-DF2": 3.42, "RPBE": 0.92, "ωB97M-V": 4.7}, {"member": "chlorinated monoclinic HfO₂(-111), with 9.2 Cl per nm²", "note": "[Hf with 1 py] → [vacancy] + HfCl₄(py). It starts from a rebuilt surface, 0.76 eV below the prepared one in r²SCAN+rVV10, in which the Hf atom has already come out onto the surface, 3.2 Å from its site, and has 5 Cl and 1 O as neighbours. Some O and Cl have also changed sites. With 1 py, 1 of the surface's own O has changed site. That state's energy includes this, on which the methods can differ much. With 1 py, the Hf atom has moved 4.0 Å from its place in the rebuilt surface, and is already partly removed. Around the vacancy, 1 of the surface's own O has changed site. That state's energy includes this, on which the methods can differ much. Its own record lists a doubt.", "r²SCAN+rVV10": 2.17, "HSE06-D3(BJ)": 2.41, "rev-vdW-DF2": 1.81, "RPBE": 0.0, "ωB97M-V": 2.33}, {"member": "fluorinated monoclinic HfO₂(-111), with 18.3 F per nm²", "note": "[Hf with 1 py] → [vacancy] + HfF₄(py). It starts from a rebuilt surface, 1.19 eV below the prepared one in r²SCAN+rVV10, in which the Hf atom has already come out onto the surface, 6.3 Å from its site, and has 6 F as neighbours. An O and an F have also traded sites 8 Å from that atom, which gives 0.2 eV of that gain. With 1 py, 1 of the surface's own O has changed site. That state's energy includes this, on which the methods can differ much. With 1 py, the Hf atom has moved 6.7 Å from its place in the rebuilt surface. The whole face can rebuild to a lower form. Its own record lists a doubt.", "r²SCAN+rVV10": 3.68, "HSE06-D3(BJ)": 3.47, "rev-vdW-DF2": 2.85, "ωB97M-V": 3.85}]}, {"quantity": "the energy of the whole removal from this site, in eV", "methods_and_checks": ["A model of a step in thermal atomic layer etching. Materials and reagents are varied systematically, so this pair needn't be a known or workable etch. Each value is the energy of its equation's right side less the left, so a large positive one is a very unfavourable step. What isn't in square brackets is a gas. Each gas is the one written molecule, though some would condense or form dimers, as those of Al and Ga do strongly. Plane-wave PAW DFT, with no zero-point terms. Learned potentials proposed the structures, r²SCAN+rVV10 converged them, and any other method is a single point on those. RPBE has no dispersion term, so can put a state that dispersion binds, as it does a large adsorbed molecule, far too high. This sort of step hasn't been checked against measurements on surfaces. With two or more ligands on the atom, one search alone can miss a far lower form. "], "members": [{"member": "amorphous HfO₂ with 6.7 F per nm²", "note": "[surface] + pyridine → [vacancy] + HfF₄(py). It starts from a rebuilt surface, 0.21 eV below the prepared one in r²SCAN+rVV10, in which the Hf atom has 5 F and 1 O as neighbours. An O and an F beside that atom have traded sites. Around the vacancy, 1 of the surface's own O has changed site. That state's energy includes this, on which the methods can differ much. The whole face can rebuild to a lower form. Its own record lists a doubt.", "r²SCAN+rVV10": 3.33, "HSE06-D3(BJ)": 3.15, "rev-vdW-DF2": 2.58, "RPBE": 1.28, "ωB97M-V": 3.47}, {"member": "chlorinated monoclinic HfO₂(-111), with 9.2 Cl per nm²", "note": "[surface] + pyridine → [vacancy] + HfCl₄(py). It starts from a rebuilt surface, 0.76 eV below the prepared one in r²SCAN+rVV10, in which the Hf atom has already come out onto the surface, 3.2 Å from its site, and has 5 Cl and 1 O as neighbours. Some O and Cl have also changed sites. Around the vacancy, 1 of the surface's own O has changed site. That state's energy includes this, on which the methods can differ much. Its own record lists a doubt.", "r²SCAN+rVV10": 1.23, "HSE06-D3(BJ)": 1.51, "rev-vdW-DF2": 0.92, "ωB97M-V": 1.44}, {"member": "fluorinated monoclinic HfO₂(-111), with 18.3 F per nm²", "note": "[surface] + pyridine → [vacancy] + HfF₄(py). It starts from a rebuilt surface, 1.19 eV below the prepared one in r²SCAN+rVV10, in which the Hf atom has already come out onto the surface, 6.3 Å from its site, and has 6 F as neighbours. An O and an F have also traded sites 8 Å from that atom, which gives 0.2 eV of that gain. The whole face can rebuild to a lower form. Its own record lists a doubt.", "r²SCAN+rVV10": 1.58, "HSE06-D3(BJ)": 1.47, "rev-vdW-DF2": 1.13, "RPBE": 0.33, "ωB97M-V": 1.68}]}]}